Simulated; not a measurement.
{"formula": "LaAgSn", "space_group": "P-6m2", "property": "plasma frequency and Fermi velocity", "method": {"name": "r²SCAN", "program": "The DFT code and BoltzTraP2 26.3.1", "known_error": "In our tests on 28 metals, its plasma frequencies missed the measured ones by 13% in the median and were mostly too high, most of all in the magnets Fe and FeSn, at 1.7 and 2.6 times the measured."}, "notes": ["BoltzTraP2 interpolated the bands from 216 irreducible k-points. The sums over the Fermi surface are at 300 K, without spin–orbit coupling. The plasma frequency is Drude's, unscreened. All electrons are taken to have one mean free path λ, which isn't calculated. Correlations that make electrons heavier are left out."], "caution": "The crystal's structure or ground state is in some doubt; see the notes after the results.", "structure": {"cell": {"a": 4.812, "c": 4.01}, "sites": [["La", "1a", 0, 0, 0], ["Ag", "1d", "1/3", "2/3", 0.5], ["Sn", "1f", "2/3", "1/3", 0.5]], "relaxed_in": "r²SCAN", "starting_structure": "a guess, made by putting other elements into a known structure and scaling its cell"}, "values": {"plasma_frequency_eV": 3.26, "rms_fermi_velocity_1e5_m_per_s": 3.88, "resistivity_times_mean_free_path_1e-16_ohm_m2": 20.1, "lowest_plasma_frequency_eV": 2.54, "highest_plasma_frequency_eV": 4.36, "resistivity_times_mean_free_path_along_best_axis_1e-16_ohm_m2": 10.7, "resistivity_times_mean_free_path_along_worst_axis_1e-16_ohm_m2": 35.7}, "ground_state": {"method": "r²SCAN", "program": "dft", "energy_above_hull_meV_per_atom": 74, "magnetic_order": "none"}, "notes_on_the_results": {"notes": ["The plasma frequency is 2.54 eV in the ab plane and 4.36 along c, with a root mean square of 3.26. On their own k-mesh, these sums have 0.72 states per eV and atom at the Fermi level.", "The resistivity times λ is 35.7 × 10⁻¹⁶ Ω m² in the ab plane and 10.7 along c, with a harmonic mean of 20.1.", "The remaining notes are on the crystal's structure and ground state.", "The crystal lies 74 meV per atom above another structure of this formula, one built by analogy with a form of PrAgSn, in space group P6_3mc."]}, "run_times": {"this_property": ["r²SCAN single point with band energies, 3 runs (3 atoms, 640 k-points): from 23 s (bands at 98 k-points) to 27 s (bands at 320 k-points) on 4 vCPUs (Intel Xeon), summing to 77 s.", "BoltzTraP2, band interpolation and Boltzmann transport, 2 runs (3 atoms, 3 bands): 6 s (98 irreducible k-points) and 6 s (216 irreducible k-points) on 4 vCPUs (Intel Xeon).", "Together these used 5.9 vCPU-minutes."]}}